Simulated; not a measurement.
{"property": "migration barrier, by several methods", "host": "GaP", "host_structure": "zinc-blende", "defect": "interstitial Ni", "charge": 0, "unpaired_electrons": 0, "definition": "The highest point of the lowest path that was found on which the guest can travel without end in at least one direction, counted from the defect's lowest form (a form is a relaxed local minimum), at a fixed charge and spin. As for diffusion in equilibrium, the path needn't pass through that form, though a guest that starts there has to get out of it first. The guest may take a host atom's site while that atom stays beside it (within 3.3 Å for the lowest form, unless the path has a lower one, and about 4.7 Å on the way, or 0.3 Å more in the larger cell). It leaves out the energy to form the defect, and any trapping at others. That path is r²SCAN's, for travel in all three dimensions. A rough first look in r²SCAN tried the charges +2, +1 and 0, and set aside +2, for which it had no lowest form that held its carriers. This one was taken as the lowest of the rest over part of the gap. It needn't be the stable one at a given Fermi level.", "in_every_method": "The structures are r²SCAN's, in fixed supercells on the host's r²SCAN lattice, and the other methods' values are at those. A method shares the doubts of those that it builds on. There is no zero-point, thermal or spin–orbit term, and the two functionals have no added dispersion term. The values are for supercells with no spin polarisation, and a state with opposite moments on two parts of the defect can be lower.", "check_against_measurements": "The measured barriers were of guests and vacancies, mostly in silicon, all under 2.1 eV, and none of a halogen. RPA+ and CCSD(T) came no nearer than r²SCAN. The search can miss a lower form or path, which no later method would mend, and a measured barrier can include trapping or be along a harder direction.", "methods": [{"method": "r²SCAN", "program": "dft", "how": "Plane-wave PAW DFT, on the host's r²SCAN lattice, with the supercell fixed and all atoms free. Forms were relaxed from many starts and joined by climbing-image elastic bands, in r²SCAN at 420 eV, in 64 sites with 2×2×2 k-points. The search then went on from its low forms and hops in 216 sites with one mean-value k-point. In all it took 49 relaxations and 19 bands in r²SCAN. r²SCAN's barrier is from single points on the deciding structures, at 520 eV with 2×2×2 k-points. Those runs were made earlier, and aren't among the times below.", "known_error": "It missed 20 measured barriers in covalent semiconductors by 0.11 eV on average (at worst 0.75 too low).", "barrier_eV": 0.66}, {"method": "HSE06", "program": "dft", "how": "r²SCAN's value, plus the change from r²SCAN to HSE06 in self-consistent single points, in 64 sites at 520 eV with 2×2×2 k-points.", "known_error": "It missed 20 measured barriers in covalent semiconductors by 0.14 eV on average (at worst 0.76 too low).", "barrier_eV": 0.64}, {"method": "RPA+ on r²SCAN's orbitals", "program": "dft", "how": "r²SCAN's value, plus the change from r²SCAN to exact exchange with random-phase correlation and a local short-range correction, evaluated once on r²SCAN's orbitals. That is for the whole cell of 64 sites at 500 eV, without the cores' correlation, at the one k-point (½, ½, 0).", "known_error": "It missed 19 measured barriers in covalent semiconductors by 0.11 eV on average (at worst 0.78 too low). Another k-point moved its change by up to 0.24 eV in a test with a small gap, and by 0.03 or less in four others.", "barrier_eV": 0.61, "each_run_with_its_scf": ["14.9 minutes on 32 vCPUs, with 21 GiB", "17.5 minutes on 32 vCPUs, with 21 GiB"]}, {"method": "RPA+ on HSE06's orbitals", "program": "dft", "how": "HSE06's value, plus the change from HSE06 to exact exchange with random-phase correlation and a local short-range correction, evaluated once on HSE06's orbitals. That is for the whole cell of 64 sites at 500 eV, without the cores' correlation, at the one k-point (½, ½, 0).", "known_error": "It missed 20 measured barriers in covalent semiconductors by 0.11 eV on average (at worst 0.77 too low). Other k-points moved its change by up to 0.05 eV in five hops in Si and Ge.", "barrier_eV": 0.61, "each_run_with_its_scf": ["18.3 minutes on 32 vCPUs, with 26 GiB", "19.6 minutes on 32 vCPUs, with 26 GiB"]}, {"method": "CCSD(T) embedded in RPA+", "program": "dft", "how": "The value in RPA+ on HSE06's orbitals, plus the change when coupled cluster with singles, doubles and perturbative triples replaces it for 80 electrons on and around 1 Ni, 3 Ga and 4 P, in the same cell and at the same k-point. It keeps about 8 to 11 virtual natural orbitals for each occupied one, with an MP2 correction for more. The rest of the crystal stays in RPA+.", "known_error": "It missed 20 measured barriers in covalent semiconductors by 0.11 eV on average (at worst 0.73 too low). A larger region or more virtual orbitals moved it by up to 0.03 eV in five simple closed-shell hops.", "doubts": ["Some of these results are doubtful; see the notes after them."], "barrier_eV": 0.66, "each_run_with_its_scf_and_rpa": ["74.5 minutes on 60 vCPUs, with 52 GiB", "89.9 minutes on 60 vCPUs, with 52 GiB"], "notes_on_the_results": {"doubts": ["The region's orbitals weren't clearly set apart from the rest in both structures, so the two regions may not be alike."]}}], "warnings_in_those_runs": {"correlation_precision": "With these settings, the correlated method runs partly below double precision."}, "structures": {"about": "r²SCAN's places in the smaller cell, in Å, of the atoms near the change, at the minimum and then at the saddle, where like atoms are paired by nearness. The saddle needn't lie beside the minimum, so the arrows needn't show a single hop, and an atom's periodic image may be nearer to the guest than the place that is shown. A star marks CCSD(T)'s region.", "unit_cell_ang": [[5.451, 0.0, 0.0], [0.0, 5.451, 0.0], [0.0, 0.0, 5.451]], "supercell_ang": [[0.0, 0.0, 10.902], [10.902, 0.0, 0.0], [0.0, 10.902, 0.0]], "atoms": ["Ni* 0.00 0.00 0.00 → 0.68 1.18 -0.56", "Ga* -0.43 2.36 0.43 → -0.65 2.51 0.63", "P* 0.93 0.93 1.84 → 0.89 0.97 1.76", "P* 0.93 -1.84 -0.93 → 0.95 -1.83 -0.94", "P* -1.84 0.93 -0.93 → -1.75 0.97 -0.89", "Ga* -0.43 -0.44 -2.36 → -0.40 -0.43 -2.29", "Ga* 2.36 -0.43 0.43 → 2.31 -0.45 0.42", "P* 0.94 3.68 -0.94 → 0.89 3.61 -0.89", "Ga 2.28 2.28 -2.29 → 2.28 2.25 -2.29", "P 3.68 0.94 -0.94 → 3.69 0.91 -0.94", "P -1.79 -1.79 1.79 → -1.79 -1.80 1.79", "P 0.94 0.94 -3.68 → 0.94 0.92 -3.70", "Ga -0.43 -0.44 3.18 → -0.42 -0.43 3.13", "Ga -3.18 -0.44 0.43 → -3.13 -0.42 0.42", "Ga -0.43 -3.18 0.43 → -0.43 -3.17 0.43"]}, "run_times": ["r²SCAN single point, in the DFT code, 2 runs (65 atoms): 21 to 28 s each on 16 vCPUs (AMD EPYC).", "HSE06 single point, in the DFT code, 2 runs (65 atoms): 121 to 150 s each on 16 vCPUs (AMD EPYC).", "RPA+ single point on r²SCAN's orbitals, in the DFT code, 2 runs (65 atoms): 897 to 1,054 s each on 32 vCPUs (AMD EPYC).", "RPA+ single point on HSE06's orbitals, in the DFT code, 2 runs (65 atoms): 1,098 to 1,179 s each on 32 vCPUs (AMD EPYC).", "CCSD(T) within RPA+ single point on HSE06's orbitals, in the DFT code, 2 runs (65 atoms): 4,474 to 5,393 s each on 60 vCPUs (Intel Xeon)."]}